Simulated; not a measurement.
{"material": "amorphous Si₁₁Sb₈Se₈₁", "family": "chalcogenide glasses", "design": {"Ge": 0, "As": 0, "Sb": 8, "Si": 11, "Ga": 0, "chalcogens": {"Se": 100}}, "nominal_atomic_percent": {"Si": 11, "Sb": 8, "Se": 81.0}, "method": "One small cell of this glass. Two learned potentials were used, both NEPs fitted to r²SCAN-D3. The second is the first, fitted further with 1,739 structures of Sb with S, Se or Te. The second quenched this cell from the melt, at the density of its own larger glasses. The first's quench, which is also among the runs, only gave the glass's own record its density. r²SCAN-D3 in the DFT code relaxed the atoms without spin, with the volume held, and HSE06 was run on the result. A gap lies between a cell's highest filled and lowest empty levels at Γ. The gap without tail states leaves about four orbitals per hundred atoms out of each band. The formation energy is from the elements' crystals, with no correction. The quench is many orders of magnitude faster than any real melt's, and the glass has no hydrogen or pores, so a deposited film may be denser or lighter. This composition may crystallise or unmix when it is really melted. The potentials' structures are approximate, which can leave the gaps a little too narrow, and the second's haven't been compared with measurements. No glass with Sb and without Ge was compared with measurements.", "check_against_measurements": "None of these values has been checked against measurements.", "atoms_in_the_cell": {"Sb": 8, "Se": 66, "Si": 8}, "shows_crystalline_order": false, "formation_energy_ev_per_atom": -0.132, "r2scan_gap_ev": null, "r2scan_gap_without_tail_states_ev": 1.821, "hse06_gap_ev": null, "hse06_gap_without_tail_states_ev": 2.401, "relaxation": {"converged": true, "largest_force_left_ev_per_angstrom": 0.056}, "structure_from_the_learned_potential": {"cubic_cell_side_angstrom": 13.733, "positions_angstrom": {"Sb": [[3.358, 13.417, 9.27], [12.244, 8.988, 13.591], [2.213, 9.898, 13.345], [2.668, 6.126, 9.379], [6.409, 8.397, 5.568], [12.905, 12.59, 0.257], [3.016, 8.617, 3.334], [0.915, 2.442, 5.527]], "Se": [[11.32, 10.123, 8.725], [0.604, 10.771, 1.506], [1.193, 13.574, 12.712], [11.696, 5.929, 11.727], [3.63, 13.469, 5.593], [4.465, 1.086, 7.329], [11.193, 11.741, 5.098], [10.068, 6.625, 6.132], [9.74, 11.357, 11.873], [8.226, 0.59, 8.723], [5.832, 6.008, 11.73], [10.736, 4.929, 4.68], [3.837, 4.733, 4.434], [8.603, 12.192, 7.829], [0.998, 0.765, 8.728], [6.126, 4.025, 1.612], [0.09, 4.627, 6.703], [8.463, 6.488, 9.349], [13.305, 9.008, 9.231], [10.636, 3.753, 8.343], [2.307, 3.598, 10.063], [0.694, 7.915, 12.687], [3.617, 6.845, 11.692], [6.58, 11.771, 6.727], [11.708, 7.262, 1.751], [7.073, 9.396, 13.495], [12.143, 9.683, 4.45], [6.446, 10.012, 3.477], [7.216, 6.396, 4.124], [5.954, 9.003, 9.22], [5.694, 10.832, 12.233], [8.974, 10.602, 0.269], [2.967, 0.307, 1.969], [12.161, 1.616, 5.676], [8.893, 0.564, 0.441], [4.263, 12.119, 1.578], [1.79, 2.927, 13.604], [7.768, 1.619, 3.767], [7.081, 12.073, 4.436], [0.012, 7.932, 7.197], [0.728, 3.942, 11.773], [2.991, 4.768, 0.751], [3.624, 9.544, 9.506], [11.95, 12.214, 9.55], [13.474, 12.771, 7.816], [11.538, 3.377, 0.676], [9.563, 6.557, 1.133], [3.152, 11.201, 7.893], [10.667, 8.023, 11.732], [10.716, 12.797, 3.082], [5.493, 12.837, 13.411], [8.611, 3.972, 12.432], [8.622, 2.062, 5.912], [7.226, 0.207, 10.843], [1.405, 11.555, 11.459], [8.188, 3.599, 2.634], [4.111, 1.188, 3.805], [0.388, 9.738, 5.721], [3.861, 8.029, 5.711], [4.926, 5.498, 8.196], [7.32, 3.865, 6.686], [4.64, 7.366, 1.68], [12.717, 0.191, 2.476], [0.58, 3.291, 3.064], [10.896, 1.18, 11.369], [1.044, 6.889, 3.121]], "Si": [[5.377, 5.7, 3.032], [9.167, 13.571, 12.023], [6.204, 6.734, 9.585], [11.754, 3.739, 6.356], [10.377, 5.042, 13.377], [9.003, 5.157, 7.573], [9.993, 2.274, 13.151], [2.156, 4.92, 2.893]]}}, "structure_relaxed_by_dft": {"cubic_cell_side_angstrom": 13.733, "positions_angstrom": {"Sb": [[2.688, 13.351, 9.663], [12.275, 8.86, 13.006], [2.147, 10.181, 13.298], [2.801, 5.907, 9.937], [6.739, 8.618, 5.052], [12.561, 12.197, 1.19], [3.152, 8.795, 3.324], [0.938, 2.557, 5.883]], "Se": [[11.553, 9.389, 8.281], [0.539, 10.262, 1.613], [0.448, 13.631, 13.468], [12.417, 5.312, 11.877], [3.264, 13.148, 5.927], [4.213, 0.568, 7.748], [10.739, 11.023, 5.298], [10.033, 7.101, 5.984], [9.452, 10.906, 11.402], [8.72, 13.725, 8.287], [6.309, 6.634, 11.586], [11.366, 5.521, 4.849], [4.011, 4.781, 4.375], [8.293, 11.591, 7.486], [0.377, 0.616, 8.908], [5.997, 4.058, 1.333], [0.483, 4.68, 7.342], [8.336, 7.497, 8.8], [13.533, 8.181, 8.668], [10.69, 4.54, 8.484], [3.264, 3.367, 10.329], [0.95, 8.148, 12.269], [4.023, 7.039, 11.958], [6.416, 12.003, 6.064], [12.016, 7.31, 1.37], [6.088, 10.12, 12.811], [12.291, 9.69, 4.218], [6.543, 10.027, 2.851], [7.372, 6.331, 3.937], [5.6, 9.55, 9.133], [5.357, 12.368, 12.607], [8.312, 10.327, 13.415], [2.426, 0.421, 2.652], [12.094, 2.155, 5.975], [8.819, 0.177, 13.725], [3.72, 12.244, 2.141], [2.308, 2.646, 0.106], [7.539, 2.003, 4.022], [7.232, 12.092, 3.887], [0.613, 7.861, 6.46], [1.4, 2.977, 11.723], [2.822, 4.894, 0.777], [3.317, 9.539, 9.884], [11.936, 11.442, 9.279], [13.012, 12.776, 7.588], [11.708, 2.699, 0.496], [9.987, 6.217, 0.928], [2.256, 11.08, 8.457], [11.232, 7.248, 11.255], [10.478, 12.923, 3.841], [5.563, 13.185, 1.042], [8.97, 3.706, 12.228], [8.7, 2.739, 5.857], [7.393, 0.131, 10.228], [0.676, 11.879, 11.925], [8.099, 3.363, 2.152], [3.721, 1.216, 4.422], [0.585, 9.985, 5.452], [4.24, 8.392, 5.621], [4.768, 5.958, 8.262], [7.292, 4.247, 7.119], [4.694, 7.474, 1.663], [12.712, 13.535, 3.398], [0.536, 3.497, 3.429], [10.993, 0.677, 11.048], [1.223, 7.031, 3.365]], "Si": [[5.491, 5.705, 2.868], [9.131, 13.186, 11.57], [6.138, 7.344, 9.434], [12.056, 4.314, 6.672], [10.791, 4.595, 13.284], [8.993, 5.719, 7.495], [10.135, 1.829, 12.83], [2.189, 4.996, 3.013]]}}, "notes_on_the_results": {"why_null": "Values of r2scan_gap_ev and hse06_gap_ev that aren't known to be sound are left out."}, "run_times": ["the first learned potential's quench at 0.5 K/ps in LAMMPS, 4 melts to a run, 4 runs (400 atoms): 4,888 to 5,799 s each on 4 vCPUs (AMD EPYC).", "the second learned potential's quench at 0.5 K/ps in LAMMPS, 16 melts to a run: 6,863 s on 16 vCPUs (AMD EPYC).", "the second learned potential's quench of small cells in LAMMPS, 6 cells to a run: 97 s on 8 vCPUs (Intel Xeon).", "r²SCAN-D3 relaxation of the atoms in the DFT code, 6 cells to a run: 605 s on 16 vCPUs (Intel Xeon).", "HSE06 single point, 6 cells to a run: 871 s on 16 vCPUs (Intel Xeon).", "r²SCAN-D3 single point, 6 cells to a run: 219 s on 16 vCPUs (Intel Xeon)."]}